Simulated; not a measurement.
{"series": "Ordered monolayers: R = pentafluorophenyl; bare TiN(100); 3.20 molecules per nm²", "what_changes": "the head", "about": "These values are gathered from the members' own records, and the series may have further members that aren't given here. A pair of members is compared in the methods that have both. The methods disagree on it if two put it in opposite orders, each by more than any stated margin, and it's otherwise too close to tell if one is within that margin. Signs are counted likewise. A percentage is null where the mean size is within the margin. Agreement between methods doesn't show that they're right.", "quantities": [{"quantity": "the energy of the equation, per molecule, in eV", "methods_and_checks": ["Plane-wave PAW DFT in VASP 6.6.1, at 0 K with no vibrations. rev-vdW-DF2 relaxed the structures, and r²SCAN+rVV10, optB88-vdW and BEEF-vdW are single points on those. These calculations missed our marks against measured monolayers, as their changes of work function are off by 69 to 87%, mostly too negative, and their energies are unchecked. A second, harder search of 55 random layers found a packing over 0.1 eV lower for 3 of them, by up to 0.3 eV (16%). It moved their changes of work function, which depend strongly on the packing, by about 0.14 eV (12%) on average, and by up to 1.6 eV."], "members": [{"member": "R–COOH → RCOO* + ½ H₂", "rev-vdW-DF2": -2.66, "r²SCAN+rVV10": -3.03, "optB88-vdW": -3.02, "BEEF-vdW": -2.42}, {"member": "R–PO(OH)₂ → RPO₃H* + ½ H₂", "rev-vdW-DF2": -3.44, "r²SCAN+rVV10": -3.85, "optB88-vdW": -3.83, "BEEF-vdW": -3.09}, {"member": "R–SH → RS* + ½ H₂", "rev-vdW-DF2": -1.64, "r²SCAN+rVV10": -1.93, "optB88-vdW": -1.92, "BEEF-vdW": -1.41}], "agreement": {"margin": 0.1, "all methods": {"on_each_member's_sign": {"agree": 3, "disagree": 0}, "on_each_pair's_order": {"agree": 3, "disagree": 0}}, "r²SCAN+rVV10 against rev-vdW-DF2": {"on_each_member's_sign": {"agree": 3, "disagree": 0}, "on_each_pair's_order": {"agree": 3, "disagree": 0}, "mean_difference": -0.357, "mean_absolute_difference_as_percent_of_the_mean_size": 13.8, "mean_absolute_difference_in_changes_between_members_as_percent_of_their_mean_size": 6.7}, "optB88-vdW against rev-vdW-DF2": {"on_each_member's_sign": {"agree": 3, "disagree": 0}, "on_each_pair's_order": {"agree": 3, "disagree": 0}, "mean_difference": -0.343, "mean_absolute_difference_as_percent_of_the_mean_size": 13.3, "mean_absolute_difference_in_changes_between_members_as_percent_of_their_mean_size": 6.1}, "BEEF-vdW against rev-vdW-DF2": {"on_each_member's_sign": {"agree": 3, "disagree": 0}, "on_each_pair's_order": {"agree": 3, "disagree": 0}, "mean_difference": 0.273, "mean_absolute_difference_as_percent_of_the_mean_size": 10.6, "mean_absolute_difference_in_changes_between_members_as_percent_of_their_mean_size": 6.7}}}, {"quantity": "the change of work function, in eV", "methods_and_checks": ["Plane-wave PAW DFT in VASP 6.6.1, at 0 K with no vibrations. rev-vdW-DF2 relaxed the structures, and r²SCAN+rVV10, optB88-vdW and BEEF-vdW are single points on those. These calculations missed our marks against measured monolayers, as their changes of work function are off by 69 to 87%, mostly too negative, and their energies are unchecked. A second, harder search of 55 random layers found a packing over 0.1 eV lower for 3 of them, by up to 0.3 eV (16%). It moved their changes of work function, which depend strongly on the packing, by about 0.14 eV (12%) on average, and by up to 1.6 eV."], "members": [{"member": "R–COOH → RCOO* + ½ H₂", "rev-vdW-DF2": 1.28, "r²SCAN+rVV10": 1.38, "optB88-vdW": 1.34, "BEEF-vdW": 1.43}, {"member": "R–PO(OH)₂ → RPO₃H* + ½ H₂", "rev-vdW-DF2": 1.59, "r²SCAN+rVV10": 1.69, "optB88-vdW": 1.64, "BEEF-vdW": 1.73}, {"member": "R–SH → RS* + ½ H₂", "rev-vdW-DF2": 2.2, "r²SCAN+rVV10": 2.38, "optB88-vdW": 2.25, "BEEF-vdW": 2.37}], "agreement": {"margin": 0.3, "all methods": {"on_each_member's_sign": {"agree": 3, "disagree": 0}, "on_each_pair's_order": {"agree": 2, "disagree": 0, "too_close_to_tell": 1}}, "r²SCAN+rVV10 against rev-vdW-DF2": {"on_each_member's_sign": {"agree": 3, "disagree": 0}, "on_each_pair's_order": {"agree": 3, "disagree": 0}, "mean_difference": 0.127, "mean_absolute_difference_as_percent_of_the_mean_size": 7.5, "mean_absolute_difference_in_changes_between_members_as_percent_of_their_mean_size": 8.7}, "optB88-vdW against rev-vdW-DF2": {"on_each_member's_sign": {"agree": 3, "disagree": 0}, "on_each_pair's_order": {"agree": 2, "disagree": 0, "too_close_to_tell": 1}, "mean_difference": 0.0533, "mean_absolute_difference_as_percent_of_the_mean_size": 3.2, "mean_absolute_difference_in_changes_between_members_as_percent_of_their_mean_size": 1.1}, "BEEF-vdW against rev-vdW-DF2": {"on_each_member's_sign": {"agree": 3, "disagree": 0}, "on_each_pair's_order": {"agree": 2, "disagree": 0, "too_close_to_tell": 1}, "mean_difference": 0.153, "mean_absolute_difference_as_percent_of_the_mean_size": 9.1, "mean_absolute_difference_in_changes_between_members_as_percent_of_their_mean_size": 3.3}}}]}